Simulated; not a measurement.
{"title": "Ordered monolayers of R–OH (R = dodecyl) on bare α-Al₂O₃(1-102)", "method": "Plane-wave PAW DFT in VASP 6.6.1, at 0 K with no vibrations. rev-vdW-DF2 relaxed the structures, and r²SCAN+rVV10, optB88-vdW and BEEF-vdW are single points on those. The three vdW-DFs use VASP's recommended PAW datasets at 500 eV, and r²SCAN+rVV10 harder ones at 600 eV. The single points have real-space projectors, a dipole correction and on a metal a finer mesh of k-points than the relaxations. Smearing is Gaussian, of 0.15 eV on a metal and otherwise 0.03, and energies are extrapolated to none. At each density, rigid molecules with extended chains were packed from random starts, the learned potential PET-MAD-S with D3 relaxed and varied the best of those, and DFT relaxed the lowest few. The free molecule is the lowest of up to four conformers, with its chain extended. A second search on the potential began from the lowest arrangements of the heads and their protons that it had found with ethyl tails.", "known_errors": "This kind of calculation missed our marks against measured monolayers, each of which was compared at its measured density, or else at the one with the lowest energy per molecule. For 33 layers the change of work function was off by 0.5 to 0.6 eV (69 to 87%, by the functional), mostly too negative, which is about as poor as guessing one value. Only 8 of those were measured from a clean face, and there rev-vdW-DF2 was off by 0.4 eV (56%). The tilts of 22 were off by 23° (109%), mostly too large. The thicknesses of 13 were off by 18%, and the densities of 18 by 19%, both mostly too small. The energies are unchecked. A second, harder search of 55 random layers found a packing over 0.1 eV lower for 3 of them, by up to 0.3 eV (16%). It moved their changes of work function, which depend strongly on the packing, by about 0.14 eV (12%) on average, and by up to 1.6 eV. Finer k-points moved 16 layers' energies by at most 0.02 eV (0.3% on average). The layer is a perfect crystal with at most three molecules in its cell, on a flat face. So small a cell can space the heads unevenly, which overstates a layer's crowding. A real layer has disordered chains, domains and pinholes, and may rebuild the face, as thiolates do on Cu, Ag and Au by binding adatoms. The search started from the stated form of the head, with acidic protons free to move, so another form may be lower. No barrier to forming the layer, or to its falling apart, was calculated. The energies leave out the entropy that a gas loses on binding, and any solvent, so they don't by themselves say which density forms. ", "face": {"name": "bare α-Al₂O₃(1-102)", "made": "The slab was cut from the bulk crystal, with 3 layers of five planes, of which the lowest is held. Its back is bare and relaxed. It keeps the lattice constants of r²SCAN+rVV10, and was relaxed again in each layer's own cell."}, "molecule": {"formula": "C₁₂H₂₆O", "smiles": "OCCCCCCCCCCCC", "R": "dodecyl"}, "equation": "R–OH → RO* + H*", "notation": "* marks what is on the face, and a negative energy is downhill from the clean face and the gas. The H* is on one of the face's anions. A tilt is from the face's normal, and the thickness runs from the clean face's highest atom to each molecule's highest, both other than H, and is averaged over the cell's molecules. The change of work function is that of the vacuum level over the face, against that under the slab. It leaves out band bending.", "layers": [{"molecules_per_nm²": 4.11, "area_per_molecule_Å²": 24.3, "molecules_in_the_cell": 1, "k_points": "4×3", "energy_of_the_equation_per_molecule_eV": {"rev-vdW-DF2": -2.78, "r²SCAN+rVV10": -2.92, "optB88-vdW": -3.25, "BEEF-vdW": -2.2}, "energy_per_area_in_rev-vdW-DF2_eV_per_nm²": -11.4, "change_of_work_function_eV": {"rev-vdW-DF2": -0.51, "r²SCAN+rVV10": -0.46, "optB88-vdW": -0.51, "BEEF-vdW": -0.41}, "tilt_of_each_tail_degrees": [46], "thickness_Å": 12.2, "gauche_bonds_within_the_cell's_tails": 0, "each_molecule's_bonds_to_the_face_Å": ["O–Al 1.83"], "packings_relaxed_with_the_potential": 214, "DFT's_other_packings_above_it_eV_per_molecule": [0.08, 0.11]}, {"molecules_per_nm²": 2.74, "area_per_molecule_Å²": 36.5, "molecules_in_the_cell": 2, "k_points": "2×3", "energy_of_the_equation_per_molecule_eV": {"rev-vdW-DF2": -2.6, "r²SCAN+rVV10": -2.72, "optB88-vdW": -3.07, "BEEF-vdW": -2.09}, "energy_per_area_in_rev-vdW-DF2_eV_per_nm²": -7.1, "change_of_work_function_eV": {"rev-vdW-DF2": -0.69, "r²SCAN+rVV10": -0.65, "optB88-vdW": -0.69, "BEEF-vdW": -0.62}, "tilt_of_each_tail_degrees": [62, 61], "thickness_Å": 8.6, "gauche_bonds_within_the_cell's_tails": 1, "each_molecule's_bonds_to_the_face_Å": ["O–Al 1.82", "O–Al 1.82"], "packings_relaxed_with_the_potential": 464, "DFT's_other_packings_above_it_eV_per_molecule": [0.01, 0.24]}], "between_the_densities": {"molecules_per_nm²_with_the_lowest_energy_per_molecule": {"rev-vdW-DF2": 4.11, "r²SCAN+rVV10": 4.11, "optB88-vdW": 4.11, "BEEF-vdW": 4.11}, "one_density_is_within_0.05_eV_of_the_lowest_in_every_method": true, "energy_of_each_added_molecule_eV": {"from 2.74 to 4.11 per nm²": {"rev-vdW-DF2": -3.1, "r²SCAN+rVV10": -3.3, "optB88-vdW": -3.6, "BEEF-vdW": -2.4}}, "note": "An added molecule's energy is a small difference between two layers, which magnifies their errors several times."}, "structure_of_one_layer": {"molecules_per_nm²": 4.11, "cell_Å": [[4.185, -2.254, 0.0], [2.429, 4.509, 0.0], [0.0, 0.0, 42.0]], "atoms_Å": ["O 1.94 0.21 1.00 held", "O 2.41 2.87 1.00 held", "Al 1.07 1.70 1.41 held", "Al 4.14 2.96 1.41 held", "O 4.37 1.15 1.92 held", "O 3.61 -1.35 1.92 held", "Al 2.88 0.31 2.69 held", "Al 6.16 1.46 2.69 held", "O 1.77 1.75 3.13 held", "O 3.79 3.58 3.13 held", "O 5.49 1.72 4.43", "O 3.47 -0.10 4.43", "Al 4.41 3.18 4.82", "Al 5.29 -0.20 4.82", "O 1.23 0.34 5.54", "O 2.91 2.35 5.54", "Al 2.17 4.02 6.25", "Al 3.03 0.64 6.26", "O 2.84 -1.29 6.63", "O 4.85 0.54 6.61", "O 2.38 0.92 7.96", "O 2.77 3.56 7.96", "Al 5.46 0.09 8.30", "Al 2.18 -1.00 8.38", "O 4.74 1.78 9.15", "O 3.98 -0.74 9.07", "Al 3.21 0.87 9.95", "Al 2.42 4.29 9.67", "O 2.18 2.45 10.21", "O 1.71 -0.21 10.08", "O 4.11 0.47 11.49", "C 3.74 -0.69 12.21", "C 4.71 -1.01 13.34", "C 4.45 -2.40 13.93", "C 5.32 -2.70 15.15", "C 5.11 -4.11 15.70", "C 5.98 -4.43 16.92", "C 5.75 -5.83 17.48", "C 6.62 -6.15 18.70", "C 6.39 -7.56 19.25", "C 7.24 -7.88 20.48", "C 7.00 -9.29 21.01", "C 7.83 -9.61 22.26", "H 3.70 -1.61 11.54", "H 2.70 -0.62 12.58", "H 4.61 -0.23 14.12", "H 5.75 -0.94 12.96", "H 4.63 -3.16 13.15", "H 3.39 -2.49 14.21", "H 6.39 -2.57 14.89", "H 5.12 -1.96 15.95", "H 5.30 -4.85 14.90", "H 4.04 -4.24 15.97", "H 5.78 -3.68 17.71", "H 7.05 -4.31 16.65", "H 4.69 -5.96 17.74", "H 5.95 -6.58 16.68", "H 7.69 -6.02 18.43", "H 6.42 -5.41 19.49", "H 6.60 -8.30 18.45", "H 5.32 -7.69 19.49", "H 7.02 -7.14 21.28", "H 8.31 -7.76 20.24", "H 5.93 -9.42 21.24", "H 7.23 -10.03 20.22", "H 8.91 -9.50 22.05", "H 7.66 -10.64 22.61", "H 7.58 -8.93 23.08", "H 1.37 2.43 10.86"]}, "run_times": ["rev-vdW-DF2 relaxation of a molecule in VASP, with the learned potential PET-MAD-S choosing the steps, 2 runs (39 atoms): 307 to 348 s each on 32 vCPUs (AMD EPYC).", "single points of a molecule in VASP, in rev-vdW-DF2, optB88-vdW, BEEF-vdW (39 atoms): 486 s on 32 vCPUs (AMD EPYC).", "single points of a molecule in VASP, in r²SCAN+rVV10 (39 atoms): 448 s on 32 vCPUs (AMD EPYC).", "search over packings with the learned potential PET-MAD-S and D3, 6 runs (39 to 69 atoms): 145 to 353 s each on 16 vCPUs (AMD EPYC).", "rev-vdW-DF2 relaxation in VASP, with the learned potential PET-MAD-S choosing the steps, 9 runs (69 to 168 atoms): 402 to 1,246 s each on 32 vCPUs (AMD EPYC, Intel Xeon).", "rev-vdW-DF2 relaxation in VASP, with the learned potential PET-MAD-S choosing the steps, 2 runs (30 atoms): 377 to 449 s each on 16 vCPUs (Intel Xeon).", "single points in VASP, in rev-vdW-DF2, optB88-vdW, BEEF-vdW, 3 runs (69 to 168 atoms): 286 to 1,163 s each on 32 vCPUs (AMD EPYC, Intel Xeon).", "single points in VASP, in r²SCAN+rVV10, 4 runs (30 to 168 atoms): 321 to 2,855 s each on 32 vCPUs (AMD EPYC, Intel Xeon).", "single points in VASP, in rev-vdW-DF2, with spin, 2 runs (69 to 168 atoms): 214 to 1,813 s each on 32 vCPUs (AMD EPYC).", "single points in VASP, in rev-vdW-DF2, optB88-vdW, BEEF-vdW (30 atoms): 699 s on 16 vCPUs (Intel Xeon).", "search over packings with the learned potential PET-MAD-S and D3, 6 runs (108 to 168 atoms): 686 to 2,130 s each on 32 vCPUs (AMD EPYC)."]}